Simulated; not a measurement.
{"material": "Pm-3n Nb₃Au(110) on R-3c LaAlO₃(11-20)", "family": "metals on semiconductors and insulators", "design": {"substrate": "LaAlO3", "film": "Nb3Au", "fit": 1}, "method": "One abrupt interface between two stoichiometric slabs in vacuum, at 0 K, with the film strained to the substrate. Each crystal was relaxed beforehand in r²SCAN+rVV10 in VASP. The learned potential PET-MAD ranked its faces and endings, and with D3 chose the arrangement, and but for a ferromagnet set the film's thinning and inner displacements and each slab's far face, which DFT holds as they are. r²SCAN+rVV10 in our DFT code (PAW, 480 eV, dipole correction) relaxed up to 6 Å on each side of the interface, and the same atoms of each slab alone, for up to three pairs of endings. The values are those of the pair with the highest work of separation less what its two cuts cost in the potential. Band edges are those of the unstrained bulk crystals in HSE06, plus any spin–orbit shift from r²SCAN in VASP, lined up by the atoms' potentials in each slab's middle, and followed to the interface along any field there.", "check_against_measurements": {"summary": "The barriers were compared with published measurements on 249 pairs, whatever face was measured and with a pair's two barriers related by its measured gap, and were 0.45 eV off for electrons and 0.53 for holes (root mean square), with the largest misses on wide gaps. Their differences between two substrates under one metal beat predicting none, though for electrons only narrowly without the gaps of over 5 eV, but those between two metals on one substrate didn't: they were 0.44 eV off against 0.38, though 70% of those measured at 0.2 eV or more had the right sign. The works were compared with those of 62 pairs, mostly from liquid drops on ceramics or glass and then raised by 28% (the median by which the solid metals' calculated surface energies exceed their liquids' measured surface tensions), and were 0.76 J/m² too high on average, most of all on nitrides, SiC and diamond, and their differences were worse than predicting none (1.04 against 0.54 J/m²). The dipole is unchecked. Where two metals' barriers were calculated to differ by 0.65 eV or more, the measured difference was typically a third of that, so a ranking of metals is the calculation's, and may not hold in real contacts. The 25 electron barriers that were calculated at 0.6 eV or less, with 1.5 eV or more for holes, were 0.5 eV too low on average. About a fifth of the library was added after this comparison: most of its magnets, ordered alloys and semimetals, every crystal of over 24 atoms, and those with Pr, Nd or a noble gas. Eleven electron barriers with those metals, seven of them Cr's, were then 0.77 eV off, or 0.43 without Cr on BN, which was 2.2 eV too low. Three more were stopped unfinished.", "properties": {"electron barrier": {"bar": "missed, with an error in a change of substrate of 0.63 eV, against a bar of 0.40 and 1.31 for predicting no change", "least_change_taken_as_resolved": "0.65 eV"}, "hole barrier": {"bar": "missed, with an error in a change of substrate of 0.80 eV, against a bar of 0.40 and 1.71 for predicting no change", "least_change_taken_as_resolved": "0.8 eV"}}, "failed": {"a barrier's change between two metals on one substrate": "an error of 0.44 eV, against a bar of 0.40 and 0.38 for predicting no change", "work of separation": "an error in a change of 1.04 J/m², against a bar of 0.45 and 0.54 for predicting no change"}}, "warnings": ["Nothing tests whether the two crystals would react, or whether this interface could be grown. Other faces, endings or oxygen contents can give very different values."], "caution": "Some of these results are doubtful; see the notes after them.", "substrate": {"formula": "LaAlO3", "space_group": "R-3c", "lattice_lengths_A": [5.35, 5.35, 13.066], "face": "(11-20)", "cells_in_the_ending": 1, "outer_planes_before_relaxing": "O₂, La₂Al₂O at 1.4 Å, O at 1.6 Å, O₄ at 2.8 Å", "hse06_gap_eV": 5.24, "spin_orbit_coupling_included": true, "bare_ionisation_energy_eV": 7.44, "bare_electron_affinity_eV": 2.19}, "film": {"formula": "Nb3Au", "space_group": "Pm-3n", "lattice_lengths_A": [5.203, 5.203, 5.203], "face": "(110)", "cells_in_the_ending": 1, "outer_planes_before_relaxing": "Nb₂, Nb₂ at 0.9 Å, Au₂ at 1.8 Å, Nb₂ at 2.8 Å", "bare_work_function_eV": 4.08}, "fit": "1 cell of Nb₃Au(110) on 1 of LaAlO₃(11-20), with [001] along [1-10-1], in 40.4 Å² and 102 atoms; the film is strained by +2.8% and +2.5% in the plane and −3.0% along its normal", "values": {"electron_barrier_eV": 0.98, "hole_barrier_eV": 4.26, "work_of_separation_J_per_m2": 2.23, "shortest_distance_across_A": 2.04, "interface_dipole_eV": 0.9}, "standard_errors": {"work_of_separation_J_per_m2": 0.09, "electron_barrier_eV": 0.09, "hole_barrier_eV": 0.09, "interface_dipole_eV": 0.04}, "definitions": {"electron_barrier_eV": "The substrate's conduction edge less the Fermi level.", "hole_barrier_eV": "The Fermi level less the substrate's valence edge.", "work_of_separation_J_per_m2": "The energy to part the interface into two relaxed slabs, with the film still strained.", "shortest_distance_across_A": "The shortest distance between an atom of the substrate and one of the film.", "interface_dipole_eV": "How far joining raises the film's levels against the substrate's, from where a common vacuum level puts them.", "standard_errors": "Rough allowances for tied endings, a field in a slab or charge in r²SCAN's bands. They aren't statistical, and leave out the method's own error."}, "search": ["the learned potential PET-MAD, with D3's dispersion, relaxed 80 placings of 9 pairs of endings, and has a work of separation of 2.46 J/m² for this one", "LaAlO₃ ends, before relaxing and in one cell of its face, in O₂, La₂Al₂O at 1.4 Å, O at 1.6 Å, O₄ at 2.8 Å", "Nb₃Au ends, before relaxing and in one cell of its face, in Nb₂, Nb₂ at 0.9 Å, Au₂ at 1.8 Å, Nb₂ at 2.8 Å"], "other_endings": ["in the same DFT with LaAlO₃ ending in O₂, La₂Al₂O at 1.2 Å, O at 1.4 Å, O₄ at 2.6 Å, which ranks 0.02 J/m² behind: electron barrier 0.81 eV, hole barrier 4.43 eV, dipole +0.97 eV and work of separation 2.05 J/m²", "in the same DFT with LaAlO₃ ending in another arrangement of the same planes, which ranks 0.03 J/m² behind: electron barrier 0.85 eV, hole barrier 4.39 eV, dipole +0.82 eV and work of separation 2.14 J/m²", "another pair of endings ties with the first, in this ranking or in the potential's alone, so its values could have come first"], "bonding": "shortest distance across 2.04 Å (Nb–O, the film's atom first); contacts within 1.17 times their covalent radii and 0.7 Å of both atoms' shortest: Nb–O 9.9 per nm² at 2.04–2.52 Å, Nb–Al 2.5 per nm² at 2.79 Å, Nb–La 2.5 per nm² at 3.67 Å", "structure": {"cell_A": [[5.339, 0.0, 0.0], [-0.02, 7.558, 0.0], [0.0, 0.0, 46.08]], "symbols": "O O O La La Al Al O O O O O O La La Al Al O O O O O O La La Al Al O O O O O O La La Al Al O O O O O O La La Al Al O O O O O O La La Al Al O O O O O O La La Al Al O O O Nb Nb Au Au Nb Nb Nb Nb Nb Nb Au Au Nb Nb Nb Nb Nb Nb Au Au Nb Nb Nb Nb Nb Nb Au Au Nb Nb Nb Nb", "substrate_atoms": 70, "positions_from_the_learned_potential_A": [[1.66, 0.02, 6.75], [1.63, 3.77, 6.8], [5.16, 5.68, 7.6], [2.6, 5.68, 7.72], [2.6, 1.9, 7.74], [0.15, 7.53, 7.85], [0.14, 3.81, 7.87], [5.23, 1.88, 7.77], [3.91, 3.82, 8.95], [1.24, 7.45, 9.27], [3.96, 7.52, 9.03], [1.19, 3.87, 9.34], [2.65, 1.89, 10.34], [5.32, 1.88, 10.47], [5.28, 5.69, 10.49], [2.67, 3.77, 10.46], [2.66, 0.01, 10.47], [2.71, 5.67, 10.58], [1.33, 0.09, 11.82], [4.09, 3.67, 11.71], [1.44, 3.69, 11.93], [4.0, 0.1, 11.81], [5.32, 5.67, 12.99], [2.65, 5.67, 13.14], [2.66, 1.89, 13.14], [5.32, 7.56, 13.14], [5.33, 3.78, 13.14], [5.33, 1.89, 13.29], [3.92, 3.89, 14.41], [1.39, 7.45, 14.41], [4.06, 7.45, 14.56], [1.25, 3.89, 14.56], [2.66, 1.89, 15.67], [5.33, 1.89, 15.82], [5.32, 5.67, 15.82], [2.66, 3.78, 15.82], [2.65, 7.56, 15.82], [2.65, 5.67, 15.97], [1.26, 0.11, 17.08], [4.07, 3.67, 17.08], [1.4, 3.67, 17.23], [3.93, 0.11, 17.23], [5.32, 5.67, 18.34], [2.65, 5.67, 18.49], [2.66, 1.89, 18.49], [5.32, 7.56, 18.49], [5.33, 3.78, 18.49], [5.33, 1.89, 18.64], [3.98, 3.87, 19.84], [1.38, 7.47, 19.77], [4.07, 7.46, 19.95], [1.29, 3.86, 19.87], [2.7, 1.89, 21.08], [5.32, 1.92, 21.11], [-0.02, 5.66, 21.14], [2.64, 3.78, 21.18], [2.65, 7.55, 21.18], [2.65, 5.67, 21.33], [1.24, 0.12, 22.4], [3.95, 3.69, 22.59], [1.26, 3.66, 22.46], [3.91, 0.07, 22.72], [5.27, 5.69, 23.72], [2.61, 5.64, 23.91], [2.64, 1.87, 23.81], [0.07, 7.55, 23.8], [5.33, 3.82, 23.82], [5.25, 1.85, 24.15], [1.46, 7.48, 25.01], [1.43, 3.8, 25.0], [4.13, 7.4, 39.32], [1.47, 5.84, 39.33], [1.47, 1.01, 38.68], [4.14, 4.67, 38.69], [4.14, 1.84, 37.85], [1.47, 3.85, 37.85], [2.81, 6.63, 36.89], [0.13, 6.62, 36.88], [4.14, 3.72, 36.06], [1.48, 1.97, 36.07], [1.47, 4.73, 35.14], [4.15, 0.96, 35.14], [4.14, 5.7, 34.28], [1.46, 7.55, 34.28], [2.81, 2.85, 33.36], [0.14, 2.84, 33.36], [4.13, 7.54, 32.43], [1.47, 5.71, 32.43], [1.48, 0.96, 31.57], [4.14, 4.73, 31.57], [4.12, 1.86, 30.65], [1.47, 3.69, 30.72], [2.76, 6.6, 29.79], [0.1, 6.78, 29.78], [4.07, 3.81, 28.96], [1.42, 1.84, 28.76], [1.25, 4.82, 28.09], [4.05, 0.95, 27.82], [4.06, 5.74, 27.28], [1.63, 7.39, 27.02], [2.84, 3.31, 26.54], [0.06, 2.76, 26.33]], "relaxed_positions_A": [[1.66, 0.02, 6.75], [1.63, 3.77, 6.8], [5.16, 5.68, 7.6], [2.6, 5.68, 7.72], [2.6, 1.9, 7.74], [0.15, 7.53, 7.85], [0.14, 3.81, 7.87], [5.23, 1.88, 7.77], [3.91, 3.82, 8.95], [1.24, 7.45, 9.27], [3.96, 7.52, 9.03], [1.19, 3.87, 9.34], [2.65, 1.89, 10.34], [5.32, 1.88, 10.47], [5.28, 5.69, 10.49], [2.67, 3.77, 10.46], [2.66, 0.01, 10.47], [2.71, 5.67, 10.58], [1.33, 0.09, 11.82], [4.09, 3.67, 11.71], [1.44, 3.69, 11.93], [4.0, 0.1, 11.81], [5.32, 5.67, 12.99], [2.65, 5.67, 13.14], [2.66, 1.89, 13.14], [5.32, 7.56, 13.14], [5.33, 3.78, 13.14], [5.33, 1.89, 13.29], [3.92, 3.89, 14.41], [1.39, 7.45, 14.41], [4.06, 7.45, 14.56], [1.25, 3.89, 14.56], [2.66, 1.89, 15.67], [5.33, 1.89, 15.82], [5.32, 5.67, 15.82], [2.66, 3.78, 15.82], [2.65, 7.56, 15.82], [2.65, 5.67, 15.97], [1.26, 0.11, 17.08], [4.07, 3.67, 17.08], [1.4, 3.67, 17.23], [3.93, 0.11, 17.23], [5.32, 5.67, 18.34], [2.65, 5.67, 18.49], [2.66, 1.89, 18.49], [5.32, 7.56, 18.49], [5.33, 3.78, 18.49], [5.33, 1.89, 18.64], [3.96, 3.89, 19.8], [1.42, 7.46, 19.73], [4.09, 7.45, 19.95], [1.29, 3.88, 19.86], [2.71, 1.89, 21.02], [5.31, 1.92, 21.14], [-0.01, 5.66, 21.17], [2.64, 3.79, 21.18], [2.65, 7.55, 21.19], [2.64, 5.67, 21.33], [1.21, 0.15, 22.34], [3.97, 3.68, 22.54], [1.28, 3.65, 22.46], [3.89, 0.09, 22.72], [5.28, 5.7, 23.7], [2.64, 5.61, 23.98], [2.66, 1.88, 23.89], [0.09, 7.57, 23.76], [5.35, 3.8, 23.8], [5.27, 1.86, 24.11], [1.49, 7.48, 24.96], [1.43, 3.81, 25.01], [4.16, 7.63, 39.42], [1.5, 6.07, 39.43], [1.5, 1.25, 38.78], [4.17, 4.9, 38.79], [4.17, 2.08, 37.95], [1.5, 4.08, 37.95], [2.83, 6.86, 36.99], [0.16, 6.85, 36.98], [4.17, 3.95, 36.16], [1.51, 2.2, 36.17], [1.5, 4.96, 35.24], [4.18, 1.19, 35.24], [4.17, 5.93, 34.38], [1.49, 7.78, 34.38], [2.84, 3.08, 33.46], [0.17, 3.08, 33.46], [4.15, 7.77, 32.53], [1.5, 5.94, 32.54], [1.5, 1.19, 31.67], [4.17, 4.96, 31.67], [4.13, 2.07, 30.74], [1.49, 4.02, 30.77], [2.76, 6.79, 29.89], [0.1, 6.98, 29.83], [4.08, 4.01, 29.0], [1.43, 2.09, 28.93], [1.27, 5.04, 28.07], [4.07, 1.09, 27.95], [4.01, 5.91, 27.37], [1.56, 7.78, 26.97], [2.81, 3.31, 26.63], [0.11, 2.85, 26.41]], "largest_force_eV_per_A": 0.054}, "notes_on_the_results": {"known_limit": "An outer plane is only partly filled on LaAlO₃(11-20) (which keeps O₂ of a plane of O₄). Such a face's bare levels may be far from a real surface's, and so may the line-up where the crystals hardly bond. Against measurements of liquid metals on crystals with a gap, this method's works of separation did worse than predicting no change. They are those of ideal, clean faces, and can be many times the measured ones, above all on diamond, SiC and nitrides. Where a line on other endings gives only their values, their warnings weren't printed. Such an ending may have a field, charge in its bands, next to no gap or rearranged atoms, as about half of those in a test of junctions did."}, "run_times": ["structure search with the learned potential PET-MAD and D3 (102 atoms): 485 s on 16 vCPUs (AMD EPYC).", "r²SCAN+rVV10 potentials and edges of a bulk crystal in our DFT code (10 atoms): 9 s on 16 vCPUs (Intel Xeon).", "HSE06 band edges of a bulk crystal in our DFT code (10 atoms): 6 s on 16 vCPUs (AMD EPYC).", "r²SCAN+rVV10 relaxation of a slab in our DFT code, 7 runs (32 to 102 atoms): 40 to 904 s each on 16 vCPUs (AMD EPYC, Intel Xeon).", "r²SCAN+rVV10 single point of a slab in our DFT code, 7 runs (32 to 102 atoms): 32 to 221 s each on 16 vCPUs (AMD EPYC, Intel Xeon)."]}